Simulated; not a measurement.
{"series": "Paramagnetic pairs with a vacancy of O in polar orthorhombic HfO₂, at the charge -3", "what_changes": "its partner (a small v is a vacancy)", "about": "These values are gathered from the members' own records, and the series may have further members that aren't given here. A pair of members is compared in the methods that have both. The methods disagree on it if two put it in opposite orders, each by more than any stated margin, and it's otherwise too close to tell if one is within that margin. Signs are counted likewise. A percentage is null where the mean size is within the margin. Agreement between methods doesn't show that they're right.", "quantities": [{"quantity": "the principal hyperfine coupling of ¹⁷⁷Hf, for the shell and along the axis where it's largest in HSE06, in MHz", "methods_and_checks": ["These are calculated by DFT in VASP, in HSE06, a dielectric-dependent PBE0, r²SCAN and PBEsol, all at HSE06's static structure, with no spin–orbit coupling. Even in the hybrids, a small isotropic part can be off by tens of per cent or more for that reason, as each record's tests on radicals show. Each cell has one k-point. For the same spin density a coupling goes as 1/S. Against measured couplings, HSE06's median error in size was 7% for nuclei other than transition-metal guests' own, which passed our check, and 39% for those, which missed it: d³ and d⁵ ions were too small, and the d⁷ and d⁸ ions of Co, Ni and Cu too large."], "members": [{"member": "Si_Hf, S = 1/2", "note": "on site 1 of O's 2 kinds (3 Hf at a mean 2.10 Å in the crystal); its own record has a further note", "HSE06": 215.0, "DD-PBE0": 213.0, "r²SCAN": 216.0}, {"member": "v_Hf, S = 1/2", "note": "on site 1 of O's 2 kinds (3 Hf at a mean 2.10 Å in the crystal); its own record has a further note", "r²SCAN": 257.0}]}, {"quantity": "the principal hyperfine coupling of ¹⁷O, for the shell and along the axis where it's largest in HSE06, in MHz", "methods_and_checks": ["These are calculated by DFT in VASP, in HSE06, a dielectric-dependent PBE0, r²SCAN and PBEsol, all at HSE06's static structure, with no spin–orbit coupling. Even in the hybrids, a small isotropic part can be off by tens of per cent or more for that reason, as each record's tests on radicals show. Each cell has one k-point. For the same spin density a coupling goes as 1/S. Against measured couplings, HSE06's median error in size was 7% for nuclei other than transition-metal guests' own, which passed our check, and 39% for those, which missed it: d³ and d⁵ ions were too small, and the d⁷ and d⁸ ions of Co, Ni and Cu too large."], "members": [{"member": "Si_Hf, S = 1/2", "note": "on site 1 of O's 2 kinds (3 Hf at a mean 2.10 Å in the crystal); its own record has a further note", "HSE06": -33.0, "DD-PBE0": -32.8, "r²SCAN": -35.6, "PBEsol": -29.3}, {"member": "v_Hf, S = 1/2", "note": "on site 1 of O's 2 kinds (3 Hf at a mean 2.10 Å in the crystal); its own record has a further note", "HSE06": -33.0, "DD-PBE0": -32.7, "r²SCAN": -36.7, "PBEsol": -28.3}], "agreement": {"margin": 1.0, "all methods": {"on_each_member's_sign": {"agree": 2, "disagree": 0}, "on_each_pair's_order": {"agree": 0, "disagree": 0, "too_close_to_tell": 1}}, "DD-PBE0 against HSE06": {"on_each_member's_sign": {"agree": 2, "disagree": 0}, "on_each_pair's_order": {"agree": 0, "disagree": 0, "too_close_to_tell": 1}, "mean_difference": 0.25, "mean_absolute_difference_as_percent_of_the_mean_size": 0.8, "mean_absolute_difference_in_changes_between_members_as_percent_of_their_mean_size": null}, "r²SCAN against HSE06": {"on_each_member's_sign": {"agree": 2, "disagree": 0}, "on_each_pair's_order": {"agree": 0, "disagree": 0, "too_close_to_tell": 1}, "mean_difference": -3.15, "mean_absolute_difference_as_percent_of_the_mean_size": 9.5, "mean_absolute_difference_in_changes_between_members_as_percent_of_their_mean_size": null}, "PBEsol against HSE06": {"on_each_member's_sign": {"agree": 2, "disagree": 0}, "on_each_pair's_order": {"agree": 0, "disagree": 0, "too_close_to_tell": 1}, "mean_difference": 4.2, "mean_absolute_difference_as_percent_of_the_mean_size": 12.7, "mean_absolute_difference_in_changes_between_members_as_percent_of_their_mean_size": null}}}]}